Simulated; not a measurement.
{"formula": "VAsO4", "space_group": "Pnna", "property": "orbital make-up of the electronic states", "method": {"name": "r²SCAN, with Löwdin's projections of the states", "program": "our DFT code", "known_error": "In our tests on 61 crystals, our DFT code and VASP agreed within 0.05 eV on a centre and 1 point on a share nine times in ten, but another choice of orbitals often changes a share by 10 to 60% of itself, and typically moves a centre by 0.1 eV, or by 0.3 for an early metal's d and 0.7 for a metal's p."}, "notes": ["Our DFT code projects the states on free atoms' orbitals, made orthogonal by Löwdin's method, and our own script averages over energy, so counts and shares are approximate.", "A shell's centre is the mean energy of the middle 80% of its filled states, over all its element's atoms, and its marks are the means around their 10% and 90% points. Its count includes its share of the bonds, so a formally empty shell has one too.", "What a shell has below the lowest energy that is counted, as in the 2s bands of N, O and F, is left out, so its count can be short.", "Energies are from the valence-band top, and states are counted down to −12 eV, or −17 for As 4s. A shell may have gaps between its marks, so its centre is a mean and needn't be a level. Weight in a distant band can pull a mark far out, and the centre too.", "The shares of the highest filled and the lowest empty state are means over any states that are degenerate with them. Those within 0.3 eV can differ, since a flatter band nearby can outweigh that state.", "The rest of the states lies in shells that aren't named, such as most elements' outer s, or in no orbital, as between the atoms. Most metals' empty p shells aren't projected on, so their neighbours' counts and shares take in part of that weight.", "The remaining notes are on the crystal's structure and ground state.", "The gap in r²SCAN is typically 20 to 30% too narrow, by our tests."], "values": {"filled_shells": {"V 3d": {"electrons_per_atom": 2.9, "centre_eV": -3.98, "lower_mark_eV": -5.8, "upper_mark_eV": -2.0}, "As 4s": {"electrons_per_atom": 1.5, "centre_eV": -7.34, "lower_mark_eV": -11.0, "upper_mark_eV": -0.7}, "As 4p": {"electrons_per_atom": 1.6, "centre_eV": -4.26, "lower_mark_eV": -6.5, "upper_mark_eV": -0.8}, "O 2p": {"electrons_per_atom": 4.8, "centre_eV": -3.37, "lower_mark_eV": -6.4, "upper_mark_eV": -1.2}}, "shares_within_0.3_eV_of_the_valence_band_top_percent": {"O 2p": 61, "As 4s": 17, "As 4p": 17, "V 3d": 3, "the rest": 2}, "shares_within_0.3_eV_of_the_conduction_band_bottom_percent": {"V 3d": 76, "O 2p": 18, "As 4p": 4, "the rest": 3}, "shares_of_the_highest_filled_state_percent": {"O 2p": 64, "As 4s": 17, "As 4p": 16, "V 3d": 2, "the rest": 1}, "shares_of_the_lowest_empty_state_percent": {"V 3d": 78, "O 2p": 14, "As 4p": 5, "the rest": 2}}, "structure": {"cell": {"a": 5.363, "b": 11.199, "c": 4.777}, "sites": [["V", "4d", 0.1579, 0.25, 0.25], ["As", "4c", 0.25, 0, 0.6595], ["O", "8e", 0.0839, 0.0937, 0.4117], ["O", "8e", 0.154, 0.7029, 0.4995]], "relaxed_in": "r²SCAN", "starting_structure": "a guess, made by putting other elements into a known structure and scaling its cell"}, "ground_state": {"method": "r²SCAN", "program": "our DFT code", "energy_above_hull_meV_per_atom": 45, "magnetic_order": "none"}, "run_times": {"this_property": ["Our DFT code, r²SCAN single point with density of states (24 atoms, 90 k-points, 660-point k-mesh for the density of states): 34 s on 16 vCPUs (AMD EPYC)."]}}